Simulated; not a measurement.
{"material": "Fm-3m ErSb(100) on P6₃mc BeO(10-10)", "family": "metals on semiconductors and insulators", "design": {"substrate": "BeO", "film": "ErSb", "fit": 1}, "method": "One abrupt interface between two stoichiometric slabs in vacuum, at 0 K, with the film strained to the substrate. Indices are on the axes of each space group's standard setting. Each crystal was relaxed beforehand in r²SCAN+rVV10 in VASP. The learned potential PET-MAD ranked its faces and endings, and with D3 chose the arrangement, and but for magnetic metals and some other magnets set the film's thinning and inner displacements and each slab's far face, which DFT holds as they are. r²SCAN+rVV10 in our DFT code (PAW, 480 eV, dipole correction) relaxed up to 6 Å on each side of the interface, and the same atoms of each slab alone, for up to three pairs of endings. The values are those of the pair with the highest work of separation less the cost of its two cuts, which is the potential's less what the bare slabs gain in DFT. Band edges are those of the unstrained bulk crystals in HSE06, plus any spin–orbit shift from r²SCAN in VASP, lined up by the atoms' potentials in each slab's middle, and followed to the interface along any field there.", "check_against_measurements": {"summary": "The barriers were compared with published measurements on 249 pairs, whatever face was measured and with a pair's two barriers related by its measured gap, and were 0.45 eV off for electrons and 0.53 for holes (root mean square), with the largest misses on wide gaps. Their differences between two substrates under one metal beat predicting none, though for electrons only narrowly without the gaps of over 5 eV, but those between two metals on one substrate didn't: they were 0.44 eV off against 0.38, though 70% of those measured at 0.2 eV or more had the right sign. The works were compared with those of 62 pairs, mostly from liquid drops on ceramics or glass and then raised by 28% (the median by which the solid metals' calculated surface energies exceed their liquids' measured surface tensions), and were 0.76 J/m² too high on average, most of all on nitrides, SiC and diamond, and their differences were worse than predicting none (1.04 against 0.54 J/m²). The dipole is unchecked. Where two metals' barriers were calculated to differ by 0.65 eV or more, the measured difference was typically a third of that, so a ranking of metals is the calculation's, and may not hold in real contacts. The 25 electron barriers that were calculated at 0.6 eV or less, with 1.5 eV or more for holes, were 0.5 eV too low on average. About a fifth of the library was added after this comparison: most of its magnets, ordered alloys and semimetals, every crystal of over 24 atoms, and those with Pr, Nd or a noble gas. Eleven electron barriers with those metals, seven of them Cr's, were then 0.77 eV off, or 0.43 without Cr on BN, which was 2.2 eV too low. Three more were stopped unfinished.", "properties": {"electron barrier": {"bar": "missed, with an error in a change of substrate of 0.63 eV, against a bar of 0.40 and 1.31 for predicting no change", "least_change_taken_as_resolved": "0.65 eV"}, "hole barrier": {"bar": "missed, with an error in a change of substrate of 0.80 eV, against a bar of 0.40 and 1.71 for predicting no change", "least_change_taken_as_resolved": "0.8 eV"}}, "failed": {"a barrier's change between two metals on one substrate": "an error of 0.44 eV, against a bar of 0.40 and 0.38 for predicting no change", "work of separation": "an error in a change of 1.04 J/m², against a bar of 0.45 and 0.54 for predicting no change"}}, "known_limit": "Against measurements of liquid metals on crystals with a gap, this method's works of separation did worse than predicting no change. They are those of ideal, clean faces, and can be many times the measured ones, above all on diamond, SiC and nitrides. Where our DFT code holds a lanthanide's 4f shell in the core, it uses pslibrary's PAW files with an added f projector. That projector was set by agreement with VASP, so a repeat in VASP isn't wholly independent.", "warnings": ["The 4f electrons of Er are held in the core, as for a trivalent atom, by pslibrary's PAW files with an added f projector that was set by agreement with VASP.", "Nothing tests how far the two crystals would react in time, or whether this interface could be grown. Other faces, endings or oxygen contents can give very different values."], "caution": "Some of these results are doubtful; see the notes after them.", "substrate": {"formula": "BeO", "space_group": "P6_3mc", "lattice_lengths_A": [2.689, 2.689, 4.366], "face": "(10-10)", "cells_in_the_ending": 1, "outer_planes_before_relaxing": "BeO, BeO at 0.8 Å, BeO at 2.3 Å", "on_the_relaxed_bare_face": "each element's outermost atom lies at a depth of 0.0 Å for O and 0.2 Å for Be", "hse06_gap_eV": 9.59, "r2scan_rvv10_gap_without_spin_orbit_coupling_eV": 8.51, "spin_orbit_coupling_included": false, "bare_ionisation_energy_eV": 8.48, "bare_electron_affinity_eV": -1.11}, "film": {"formula": "ErSb", "space_group": "Fm-3m", "lattice_lengths_A": [6.12, 6.12, 6.12], "face": "(100)", "cells_in_the_ending": 1, "outer_planes_before_relaxing": "ErSb, ErSb at 3.1 Å", "on_the_relaxed_bare_face": "each element's outermost atom lies at a depth of 0.0 Å for Sb and 0.2 Å for Er", "note": "The lattice lengths are the unstrained crystal's, and the bare levels the strained film's.", "bare_work_function_eV": 4.11}, "fit": "3 cells of ErSb(100) on 5 of BeO(10-10), with [011] along [0001], in 58.7 Å² and 164 atoms; the film is strained by +3.6% and +0.9% in the plane and −0.4% along its normal", "values": {"electron_barrier_eV": 4.61, "hole_barrier_eV": 4.98, "work_of_separation_J_per_m2": 1.27, "shortest_distance_across_A": 2.35, "interface_dipole_eV": 0.62}, "standard_errors": {}, "definitions": {"electron_barrier_eV": "The substrate's conduction edge less the Fermi level.", "hole_barrier_eV": "The Fermi level less the substrate's valence edge.", "work_of_separation_J_per_m2": "The energy to part the interface into two relaxed slabs, with the film still strained.", "shortest_distance_across_A": "The shortest distance between an atom of the substrate and one of the film.", "interface_dipole_eV": "How far joining raises the film's levels against the substrate's, from where a common vacuum level puts them."}, "search": ["the learned potential PET-MAD, with D3's dispersion, relaxed 32 placings, and has a work of separation of 1.44 J/m² for this one", "BeO ends, before relaxing and in one cell of its face, in BeO, BeO at 0.8 Å, BeO at 2.3 Å", "ErSb ends, before relaxing and in one cell of its face, in ErSb, ErSb at 3.1 Å", "the potential has no spin, and was given Y in place of Er"], "other_endings": [], "bonding": "shortest distance across 2.35 Å (Er–O, the film's atom first); contacts within 1.17 times their covalent radii and 0.7 Å of both atoms' shortest: Er–O 6.8 per nm² at 2.35–2.50 Å, Sb–Be 5.1 per nm² at 2.56–2.66 Å, Er–Be 5.1 per nm² at 2.92–3.11 Å", "structure": {"cell_A": [[0.0, 4.366, 0.0], [-13.443, 0.0, 0.0], [0.0, 0.0, 40.32]], "symbols": "Be O Be O Be O Be O Be O Be O Be O Be O Be O Be O Be O Be O Be O Be O Be O Be O Be O Be O Be O Be O Be O Be O Be O Be O Be O Be O Be O Be O Be O Be O Be O Be O Be O Be O Be O Be O Be O Be O Be O Be O Be O Be O Be O Be O Be O Be O Be O Be O Be O Be O Be O Be O Be O Be O Be O Be O Be O Be O Be O Be O Be O Be O Be O Be O Be O Be O Be O Be O Be O Be O Er Sb Er Sb Er Sb Er Sb Er Sb Er Sb Er Sb Er Sb Er Sb Er Sb Er Sb Er Sb", "substrate_atoms": 140, "positions_from_the_learned_potential_A": [[-8.07, 4.23, 7.17], [-8.07, 2.74, 6.95], [-9.41, 2.2, 7.58], [-9.41, 0.54, 7.65], [-9.41, 4.35, 9.27], [-9.41, 2.72, 9.24], [-8.07, 2.19, 9.99], [-8.07, 0.54, 10.0], [-8.07, 4.37, 11.55], [-8.07, 2.72, 11.55], [-9.41, 2.18, 12.33], [-9.41, 0.53, 12.33], [-9.41, 4.37, 13.88], [-9.41, 2.72, 13.88], [-8.07, 2.18, 14.66], [-8.07, 0.53, 14.66], [-8.07, 4.37, 16.21], [-8.07, 2.72, 16.21], [-9.41, 2.18, 16.99], [-9.41, 0.53, 16.99], [-9.4, 0.01, 18.52], [-9.42, 2.72, 18.55], [-10.75, 2.17, 19.28], [-10.75, 0.54, 19.28], [-8.09, 0.02, 20.91], [-8.07, 2.74, 20.84], [-9.38, 2.14, 21.56], [-9.46, 0.57, 21.61], [-5.38, 4.23, 7.17], [-5.38, 2.74, 6.95], [-6.72, 2.2, 7.58], [-6.72, 0.54, 7.65], [-6.72, 4.35, 9.27], [-6.72, 2.72, 9.24], [-5.38, 2.19, 9.99], [-5.38, 0.54, 10.0], [-5.38, 4.37, 11.55], [-5.38, 2.72, 11.55], [-6.72, 2.18, 12.33], [-6.72, 0.53, 12.33], [-6.72, 4.37, 13.88], [-6.72, 2.72, 13.88], [-5.38, 2.18, 14.66], [-5.38, 0.53, 14.66], [-5.38, 4.37, 16.21], [-5.38, 2.72, 16.21], [-6.72, 2.18, 16.99], [-6.72, 0.53, 16.99], [-6.73, 0.0, 18.52], [-6.72, 2.72, 18.55], [-8.07, 2.18, 19.26], [-8.07, 0.54, 19.33], [-5.35, 0.01, 20.85], [-5.4, 2.73, 20.89], [-6.75, 2.13, 21.45], [-6.7, 0.57, 21.67], [-2.69, 4.23, 7.17], [-2.69, 2.74, 6.95], [-4.03, 2.2, 7.58], [-4.04, 0.54, 7.65], [-4.03, 4.35, 9.27], [-4.03, 2.72, 9.24], [-2.69, 2.19, 9.99], [-2.69, 0.54, 10.0], [-2.69, 4.37, 11.55], [-2.69, 2.72, 11.55], [-4.03, 2.18, 12.33], [-4.03, 0.53, 12.33], [-4.03, 4.37, 13.88], [-4.03, 2.72, 13.88], [-2.69, 2.18, 14.66], [-2.69, 0.53, 14.66], [-2.69, 4.37, 16.21], [-2.69, 2.72, 16.21], [-4.03, 2.18, 16.99], [-4.03, 0.53, 16.99], [-4.03, 0.01, 18.52], [-4.03, 2.72, 18.56], [-5.38, 2.17, 19.27], [-5.39, 0.54, 19.3], [-2.72, 0.01, 20.87], [-2.67, 2.73, 20.88], [-4.03, 2.11, 21.58], [-4.04, 0.56, 21.55], [-0.0, 4.23, 7.17], [-0.0, 2.74, 6.95], [-1.35, 2.2, 7.58], [-1.35, 0.54, 7.65], [-1.34, 4.35, 9.27], [-1.35, 2.72, 9.24], [-0.0, 2.19, 9.99], [-0.0, 0.54, 10.0], [-0.0, 4.37, 11.55], [-0.0, 2.72, 11.55], [-1.34, 2.18, 12.33], [-1.34, 0.53, 12.33], [-1.34, 4.37, 13.88], [-1.34, 2.72, 13.88], [-0.0, 2.18, 14.66], [-0.0, 0.53, 14.66], [-0.0, 4.37, 16.21], [-0.0, 2.72, 16.21], [-1.34, 2.18, 16.99], [-1.34, 0.53, 16.99], [-1.34, 0.0, 18.53], [-1.34, 2.72, 18.55], [-2.69, 2.17, 19.27], [-2.68, 0.54, 19.31], [-13.41, 0.02, 20.92], [-13.44, 2.73, 20.86], [-1.33, 2.11, 21.42], [-1.36, 0.57, 21.69], [-10.76, 4.23, 7.17], [-10.76, 2.74, 6.95], [-12.1, 2.2, 7.58], [-12.1, 0.54, 7.65], [-12.1, 4.35, 9.27], [-12.1, 2.72, 9.24], [-10.76, 2.19, 9.99], [-10.75, 0.54, 10.0], [-10.75, 4.37, 11.55], [-10.75, 2.72, 11.55], [-12.1, 2.18, 12.33], [-12.1, 0.53, 12.33], [-12.1, 4.37, 13.88], [-12.1, 2.72, 13.88], [-10.75, 2.18, 14.66], [-10.75, 0.53, 14.66], [-10.75, 4.37, 16.21], [-10.75, 2.72, 16.21], [-12.1, 2.18, 16.99], [-12.1, 0.53, 16.99], [-12.11, 0.0, 18.52], [-12.09, 2.72, 18.55], [-13.43, 2.17, 19.26], [-13.44, 0.54, 19.34], [-10.75, 0.02, 20.8], [-10.75, 2.74, 20.92], [-12.12, 2.14, 21.58], [-12.03, 0.56, 21.62], [-8.43, 2.54, 33.14], [-10.67, 0.36, 33.37], [-10.66, 0.36, 30.22], [-8.43, 2.54, 30.15], [-8.45, 2.54, 27.1], [-10.67, 0.36, 27.07], [-10.69, 0.35, 23.68], [-8.42, 2.56, 24.06], [-3.95, 2.54, 33.14], [-6.19, 0.36, 33.37], [-6.18, 0.36, 30.22], [-3.94, 2.54, 30.15], [-3.95, 2.54, 27.13], [-6.2, 0.36, 27.12], [-6.18, 0.36, 23.92], [-3.94, 2.57, 24.13], [-12.91, 2.54, 33.14], [-1.71, 0.36, 33.37], [-1.7, 0.36, 30.22], [-12.91, 2.54, 30.15], [-12.88, 2.54, 27.11], [-1.69, 0.36, 27.14], [-1.71, 0.37, 23.98], [-12.92, 2.56, 24.08]], "relaxed_positions_A": [[-8.07, 4.23, 7.17], [-8.07, 2.74, 6.95], [-9.41, 2.2, 7.58], [-9.41, 0.54, 7.65], [-9.41, 4.35, 9.27], [-9.41, 2.72, 9.24], [-8.07, 2.19, 9.99], [-8.07, 0.54, 10.0], [-8.07, 4.37, 11.55], [-8.07, 2.72, 11.55], [-9.41, 2.18, 12.33], [-9.41, 0.53, 12.33], [-9.41, 4.37, 13.88], [-9.41, 2.72, 13.88], [-8.07, 2.18, 14.66], [-8.07, 0.53, 14.66], [-8.07, 4.37, 16.21], [-8.07, 2.72, 16.21], [-9.41, 2.18, 16.99], [-9.41, 0.53, 16.99], [-9.4, 0.0, 18.54], [-9.41, 2.72, 18.54], [-10.75, 2.18, 19.31], [-10.75, 0.54, 19.29], [-8.09, 0.01, 20.96], [-8.07, 2.72, 20.84], [-9.38, 2.13, 21.58], [-9.47, 0.55, 21.63], [-5.38, 4.23, 7.17], [-5.38, 2.74, 6.95], [-6.72, 2.2, 7.58], [-6.72, 0.54, 7.65], [-6.72, 4.35, 9.27], [-6.72, 2.72, 9.24], [-5.38, 2.19, 9.99], [-5.38, 0.54, 10.0], [-5.38, 4.37, 11.55], [-5.38, 2.72, 11.55], [-6.72, 2.18, 12.33], [-6.72, 0.53, 12.33], [-6.72, 4.37, 13.88], [-6.72, 2.72, 13.88], [-5.38, 2.18, 14.66], [-5.38, 0.53, 14.66], [-5.38, 4.37, 16.21], [-5.38, 2.72, 16.21], [-6.72, 2.18, 16.99], [-6.72, 0.53, 16.99], [-6.73, 0.0, 18.55], [-6.72, 2.72, 18.53], [-8.07, 2.18, 19.28], [-8.07, 0.54, 19.34], [-5.36, 0.01, 20.89], [-5.4, 2.72, 20.88], [-6.75, 2.12, 21.5], [-6.7, 0.56, 21.7], [-2.69, 4.23, 7.17], [-2.69, 2.74, 6.95], [-4.03, 2.2, 7.58], [-4.04, 0.54, 7.65], [-4.03, 4.35, 9.27], [-4.03, 2.72, 9.24], [-2.69, 2.19, 9.99], [-2.69, 0.54, 10.0], [-2.69, 4.37, 11.55], [-2.69, 2.72, 11.55], [-4.03, 2.18, 12.33], [-4.03, 0.53, 12.33], [-4.03, 4.37, 13.88], [-4.03, 2.72, 13.88], [-2.69, 2.18, 14.66], [-2.69, 0.53, 14.66], [-2.69, 4.37, 16.21], [-2.69, 2.72, 16.21], [-4.03, 2.18, 16.99], [-4.03, 0.53, 16.99], [-4.03, 0.01, 18.55], [-4.03, 2.72, 18.55], [-5.38, 2.18, 19.3], [-5.39, 0.53, 19.3], [-2.71, 0.01, 20.9], [-2.66, 2.72, 20.88], [-4.03, 2.1, 21.58], [-4.04, 0.56, 21.52], [-0.0, 4.23, 7.17], [-0.0, 2.74, 6.95], [-1.35, 2.2, 7.58], [-1.35, 0.54, 7.65], [-1.34, 4.35, 9.27], [-1.35, 2.72, 9.24], [-0.0, 2.19, 9.99], [0.0, 0.54, 10.0], [0.0, 4.37, 11.55], [0.0, 2.72, 11.55], [-1.34, 2.18, 12.33], [-1.34, 0.53, 12.33], [-1.34, 4.37, 13.88], [-1.34, 2.72, 13.88], [0.0, 2.18, 14.66], [0.0, 0.53, 14.66], [0.0, 4.37, 16.21], [0.0, 2.72, 16.21], [-1.34, 2.18, 16.99], [-1.34, 0.53, 16.99], [-1.34, 0.0, 18.55], [-1.34, 2.72, 18.53], [-2.69, 2.18, 19.3], [-2.67, 0.53, 19.3], [-13.42, 0.01, 20.97], [-13.44, 2.72, 20.84], [-1.32, 2.12, 21.48], [-1.36, 0.56, 21.71], [-10.76, 4.23, 7.17], [-10.76, 2.74, 6.95], [-12.1, 2.2, 7.58], [-12.1, 0.54, 7.65], [-12.1, 4.35, 9.27], [-12.1, 2.72, 9.24], [-10.76, 2.19, 9.99], [-10.75, 0.54, 10.0], [-10.75, 4.37, 11.55], [-10.75, 2.72, 11.55], [-12.1, 2.18, 12.33], [-12.1, 0.53, 12.33], [-12.1, 4.37, 13.88], [-12.1, 2.72, 13.88], [-10.75, 2.18, 14.66], [-10.75, 0.53, 14.66], [-10.75, 4.37, 16.21], [-10.75, 2.72, 16.21], [-12.1, 2.18, 16.99], [-12.1, 0.53, 16.99], [-12.11, 0.0, 18.55], [-12.09, 2.72, 18.54], [-13.44, 2.18, 19.29], [-13.44, 0.54, 19.34], [-10.75, 0.01, 20.84], [-10.75, 2.72, 20.9], [-12.12, 2.13, 21.59], [-12.04, 0.55, 21.62], [-8.46, 2.56, 33.06], [-10.7, 0.38, 33.29], [-10.69, 0.38, 30.14], [-8.45, 2.56, 30.07], [-8.48, 2.55, 27.06], [-10.69, 0.37, 26.99], [-10.71, 0.37, 23.73], [-8.44, 2.59, 24.03], [-3.98, 2.56, 33.06], [-6.22, 0.38, 33.29], [-6.21, 0.38, 30.14], [-3.97, 2.56, 30.07], [-3.98, 2.55, 27.09], [-6.23, 0.37, 27.07], [-6.2, 0.38, 23.99], [-3.97, 2.6, 24.09], [-12.94, 2.56, 33.06], [-1.74, 0.38, 33.29], [-1.73, 0.38, 30.14], [-12.94, 2.56, 30.07], [-12.9, 2.55, 27.06], [-1.72, 0.37, 27.09], [-1.74, 0.39, 24.02], [-12.96, 2.59, 24.04]], "largest_force_eV_per_A": 0.06}, "notes_on_the_results": {"warnings": ["ErSb has few states at its Fermi level, which its faces, strain or doping can therefore move, and it's calculated without spin–orbit coupling."]}, "run_times": ["structure search with the learned potential PET-MAD and D3 (164 atoms): 494 s on 16 vCPUs (AMD EPYC).", "r²SCAN+rVV10 potentials and edges of a bulk crystal in our DFT code (4 atoms): 3 s on 16 vCPUs (AMD EPYC).", "HSE06 band edges of a bulk crystal in our DFT code (4 atoms): 4 s on 16 vCPUs (AMD EPYC).", "r²SCAN+rVV10 relaxation of a slab in our DFT code, 3 runs (24 to 164 atoms): 41 to 478 s each on 16 vCPUs (Intel Xeon).", "r²SCAN+rVV10 single point of a slab in our DFT code (164 atoms): 206 s on 60 vCPUs (Intel Xeon).", "r²SCAN+rVV10 single point of a slab in our DFT code, 2 runs (24 to 140 atoms): 94 to 295 s each on 16 vCPUs (Intel Xeon)."]}